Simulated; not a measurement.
{"reaction": "Rh(acac)(cod) + Zn(C2H5)2 → Rh(C2H5)(cod) + Zn(C2H5)(acac)", "what": "Exchange of ligands in the gas: acac on Rh changes places with C2H5 on the Zn of Zn(C2H5)2.", "abbreviations": {"acac": "acetylacetonate, C5H7O2", "cod": "1,5-cyclooctadiene, C8H12"}, "about": "One reaction of two uncharged molecules in the gas. The first is a precursor for atomic layer or chemical vapour deposition, a fragment of one or the product of its earlier exchanges, and the other a co-reactant, etchant, by-product or radical that it may meet. Such reactions run where doses overlap, and are only analogues of those on a surface. The reaction was listed by rule, so the same pair may react faster in another way, and its molecules may never have been made. Each is taken as a monomer, though some, such as BH3 and many of Al's, dimerise. Formulas show which atoms are joined, and no multiple bonds.", "method": {"program": "PySCF 2.15.1, in Gaussian basis sets with density fitting. Elements beyond Kr have scalar-relativistic core potentials, and lighter ones no relativity.", "search": "The learned potential OrbMol-v2 searched each molecule's shapes, conformers and spins. It sought the path from random guesses with the bonds half made, and by drawing the free molecules together, and followed each saddle down on both sides. Isomers of one complex are taken to interconvert freely.", "structures": "The lowest few forms of each molecule and the lowest path's saddles were relaxed in ωB97X-D3(BJ), in def2-TZVP with def2-SVP on C and H. So were that path's intermediates, and the reactants' complex and the deepest one where the potential binds them by over 34 kJ/mol, in one whole spin. That functional also gave the harmonic vibrations (by finite differences), the dipoles, the Mayer bond orders and the Hirshfeld charges, whose free atoms are spherical, spin-restricted Hartree–Fock ones.", "energies": "Single points on those structures in def2-TZVPD, with no counterpoise correction. ωB97M-V is the main method, and each molecule has the spin that is lowest in it. Open shells are unrestricted, and so is a singlet saddle, pair's complex or molecule with a partly filled d shell, where ωB97X-D3(BJ) finds that lower. Those states were tested for stability only in that functional, from which the others start. The d⁰ molecules of Cr, Ru and Os were tested too, unless a doubt says otherwise, but are taken as open shells only where all four functionals prefer that by 8 kJ/mol or more, since exact exchange favours it. Other singlet molecules are restricted and untested. r²SCAN has no exact exchange, and usually puts barriers too low. Spin–orbit coupling is left out, but for the levels of free O, OH and halogen atoms, which are from separate first-order PBE0 runs in our DFT code.", "thermal_terms": "Ideal gases at 1 bar, of rigid rotors with unscaled harmonic vibrations, each in one conformer. The entropy of modes under about 100 cm⁻¹ is damped by Grimme's formula. All the methods share these terms.", "rates": "Transition-state theory from the free reactants over each saddle, with Eckart's tunnelling. That is in series with their meeting, as hard spheres 5 Å across, and with the products' parting, by detailed balance with such a meeting (or for a single product, with its falling apart at kT/h). They're forward rates, in the limit of high pressure, with any complex in a steady state. An error of 10 kJ/mol changes one eightfold at 300 °C. The shared entropies' error can be tenfold too, and isn't in the spread."}, "known_errors": ["Against measurements on small molecules, ωB97M-V missed three of our five marks. Its reaction enthalpies are off by 7 kJ/mol on average (8%) in 27 cases with no transition metal, which passed, and by 20 (24%) in 14 with one, which missed. Its 16 rates of abstraction are off threefold on average, which passed. Its 12 other rates are off twentyfold, and their changes between like cases by 106%, which missed. The worst are its only two of transition metals: Ti(NMe2)4 with NH3 is ten million times too slow, for no known reason, and Fe(CO)4 with H2, which changes spin, 20,000 times too fast. Its 20 activation energies are off by 7 kJ/mol (42%), which missed. In that order CCSD(T), which lacks that Ti case, is off by 6%, 16%, elevenfold, eightfold and 21%. Four more cases have no calculated rate. Nearly all the rates are of silanes and germanes, and none is of Mo, W, Ru, Rh or Ir, nor of an exchange between centres, a silylation, an addition to an oxo or a transfer of O.", "In 47 random cases with a rate, most of them small, a separate search from other random starts gave one over ten times higher in 1 (2%), by 300,000 times, and over ten times lower in 2.", "DFT refines only the potential's lowest saddle for a stage, unless that fails. "], "molecules": {"Rh(acac)(cod)": {"spin": "singlet", "reacting_bonds": ["Rh–O 2.05 Å, order 0.35; summed over that group's 2 donor atoms, 0.70"], "charges_e": ["Rh +0.34"], "dipole_D": 0.47, "symmetry_number": 2}, "Zn(C2H5)2": {"spin": "singlet", "reacting_bonds": ["Zn–C 1.96 Å, order 0.97"], "charges_e": ["Zn +0.48"], "dipole_D": 0.13, "symmetry_number": 2}, "Rh(C2H5)(cod)": {"spin": "singlet", "reacting_bonds": ["Rh–C 2.03 Å, order 0.84"], "charges_e": ["Rh +0.25"], "dipole_D": 0.71, "symmetry_number": 1}, "Zn(C2H5)(acac)": {"spin": "singlet", "reacting_bonds": ["Zn–O 1.95 Å, order 0.51; summed over that group's 2 donor atoms, 1.01"], "charges_e": ["Zn +0.51"], "dipole_D": 3.21, "symmetry_number": 1}}, "reaction_enthalpy_at_298_K_kJ_mol": {"ωB97M-V": 27.3, "PW6B95-D3(BJ)": 22.0, "PBE0-D3(BJ)": 22.9, "r²SCAN-D4": 25.6, "range": "5.3 kJ/mol, 22% of their mean size", "signs": "agree"}, "of_which_zero_point_kJ_mol": -5.7, "reaction_entropy_at_298_K_J_mol_K": 11.0, "ωB97M-V_reaction_free_energy_at_1_bar_kJ_mol": {"100 °C": 23.1, "200 °C": 21.7, "300 °C": 20.3, "400 °C": 18.8}, "paths": [{"whole_spin": "singlet", "tries": 256, "path": "The lowest found. A lower one may exist.", "stages": [{"saddle_between": "the reactants' complex and an intermediate with both the old and the new bonds, by descents in DFT", "imaginary_mode_cm-1": "53i", "enthalpy_over_the_free_reactants_at_298_K_kJ_mol": {"ωB97M-V": 11.7, "PW6B95-D3(BJ)": 12.6, "PBE0-D3(BJ)": 14.6, "r²SCAN-D4": 6.2, "range": "8.4 kJ/mol, 75% of their mean size", "signs": "agree"}, "of_which_zero_point_kJ_mol": 1.3, "entropy_at_298_K_J_mol_K": -201.2, "parting": ["Rh–O 2.08 Å, order 0.32; summed over that group's 2 donor atoms, 0.43", "Zn–C 2.04 Å, order 0.74"], "forming": ["Rh–C 2.48 Å, order 0.29", "Zn–O 2.11 Å, order 0.23"], "charge_on_the_first_reactants_atoms_e": 0.05, "structure_Å": "Rh 0.00 0.00 0.00; C 0.54 1.11 -4.22; H 0.13 0.79 -5.19; H 1.63 0.96 -4.21; H 0.35 2.18 -4.07; C -0.06 0.34 -3.05; O 0.38 0.70 -1.92; C -1.02 -0.66 -3.34; H -1.28 -0.79 -4.39; C -1.71 -1.47 -2.42; C -2.75 -2.43 -2.94; H -3.72 -2.18 -2.48; H -2.85 -2.42 -4.03; H -2.49 -3.45 -2.60; O -1.54 -1.47 -1.16; C 0.14 1.98 0.63; H 0.74 2.50 -0.12; C -1.20 1.66 0.27; H -1.52 1.98 -0.73; C -2.33 1.39 1.24; H -2.72 2.33 1.67; H -3.15 0.94 0.66; C -1.90 0.41 2.34; H -1.53 0.94 3.23; H -2.78 -0.16 2.69; C -0.84 -0.57 1.85; H -1.18 -1.61 1.78; C 0.55 -0.36 2.00; H 1.17 -1.26 2.02; C 1.19 0.86 2.62; H 2.27 0.83 2.37; H 1.13 0.81 3.72; C 0.59 2.17 2.08; H 1.34 2.97 2.12; H -0.25 2.50 2.70; Zn -0.10 -2.66 -0.17; C 1.65 -1.73 -0.67; H 1.98 -0.68 -0.58; H 1.66 -1.91 -1.76; C 2.71 -2.60 0.04; H 2.72 -2.43 1.13; H 2.53 -3.68 -0.10; H 3.73 -2.39 -0.33; C -0.83 -4.30 0.65; H -0.70 -5.15 -0.04; H -1.92 -4.18 0.77; C -0.20 -4.64 2.01; H 0.89 -4.81 1.92; H -0.62 -5.55 2.47; H -0.33 -3.83 2.74"}], "lowest_complexes_found": [{"what": "the products' complex", "enthalpy_over_the_free_reactants_at_298_K_kJ_mol": {"ωB97M-V": -71.6, "PW6B95-D3(BJ)": -73.9, "PBE0-D3(BJ)": -74.4, "r²SCAN-D4": -80.0, "range": "8.4 kJ/mol, 11% of their mean size", "signs": "agree"}, "entropy_at_298_K_J_mol_K": -190.7, "parting": ["Rh–O 3.80 Å, order 0.00; summed over that group's 2 donor atoms, 0.03", "Zn–C 2.90 Å, order 0.14"], "forming": ["Rh–C 2.07 Å, order 0.85", "Zn–O 1.95 Å, order 0.50; summed over that group's 2 donor atoms, 0.96"], "other_bonds_between_the_two": ["Rh–Zn 2.37 Å, order 0.45", "Rh–C 2.22 Å, order 0.44", "Rh–H 2.20 Å, order 0.12"], "charge_on_the_first_reactants_atoms_e": -0.11}, {"what": "the reactants' complex", "enthalpy_over_the_free_reactants_at_298_K_kJ_mol": {"ωB97M-V": -41.1, "PW6B95-D3(BJ)": -46.3, "PBE0-D3(BJ)": -37.0, "r²SCAN-D4": -42.0, "range": "9.3 kJ/mol, 22% of their mean size", "signs": "agree"}, "entropy_at_298_K_J_mol_K": -192.2, "parting": ["Rh–O 2.04 Å, order 0.40; summed over that group's 2 donor atoms, 0.78", "Zn–C 1.97 Å, order 0.98"], "forming": ["Rh–C 3.82 Å, order 0.00", "Zn–O 3.19 Å, order 0.00"], "charge_on_the_first_reactants_atoms_e": 0.12}]}], "rates": {"°C": [100, 200, 300, 400], "log10_rate_constant_cm3_per_molecule_and_s": {"ωB97M-V": [-18.7, -18.2, -17.9, -17.7], "PW6B95-D3(BJ)": [-18.8, -18.3, -18.0, -17.7], "PBE0-D3(BJ)": [-19.1, -18.5, -18.2, -17.9], "r²SCAN-D4": [-17.9, -17.6, -17.4, -17.2], "range": [1.2, 0.9, 0.8, 0.7]}, "ωB97M-V_log10_chance_per_collision": [-9.0, -8.6, -8.4, -8.2], "ωB97M-V_limited_at_300_°C_by": "a saddle", "ωB97M-V_tunnelling_factor_at_the_highest_saddle": [1.0, 1.0, 1.0, 1.0]}, "doubts": ["Some of these results are doubtful; see the notes after them."], "notes_on_the_results": {"doubts": ["In DFT the singlet path stops at an intermediate, and the rest of the way wasn't followed, so a higher saddle may have been missed."]}, "run_times": ["search over shapes, conformers and spins, with the learned potential OrbMol-v2, 2 runs (28 to 35 atoms): 121 to 163 s each on 16 vCPUs (AMD EPYC, Intel Xeon).", "ωB97X-D3(BJ) relaxations and vibrations, and single points in four functionals, in PySCF (35 atoms): 6,096 s on 16 vCPUs (AMD EPYC).", "search over shapes, conformers and spins, with the learned potential OrbMol-v2, 2 runs (15 to 22 atoms): 30 to 74 s each on 4 vCPUs (AMD EPYC).", "ωB97X-D3(BJ) relaxations and vibrations, and single points in four functionals, in PySCF, 3 runs (15 to 28 atoms): 303 to 3,339 s each on 8 vCPUs (AMD EPYC).", "search for a reaction's path, with the learned potential OrbMol-v2 (50 atoms): 7,436 s on 16 vCPUs (AMD EPYC).", "ωB97X-D3(BJ) saddle search and vibrations, and single points in four functionals, in PySCF (50 atoms): 39,008 s on 32 vCPUs (AMD EPYC).", "ωB97X-D3(BJ) relaxation of a complex, its vibrations, and single points in four functionals, in PySCF, 2 runs (50 atoms): 25,603 to 27,703 s each on 32 vCPUs (AMD EPYC, Intel Xeon).", "search for a reaction's path, with the learned potential OrbMol-v2 (50 atoms): 5,068 s on 32 vCPUs (AMD EPYC)."]}